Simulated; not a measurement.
{"formula": "LiSbAt4", "space_group": "C2/m", "property": "relaxed structure and formation energy", "method": {"name": "r²SCAN+rVV10", "program": "our DFT code", "known_error": "On layered crystals in our tests, it missed measured formation enthalpies by 0.08 eV per atom and volumes by 1.9% on average."}, "notes": ["A learned potential took the relaxation's first steps, and DFT finished it. No distortion of lower symmetry was looked for, except any that an order of spins or orbitals brings, so the crystal may be unstable against one.", "The values with spin–orbit coupling rest on a further run, with no atom moved. All the others leave it out. In our tests on six compounds, our DFT code and VASP differed by 0.01 eV per atom on average in the coupling's effect on the formation energy.", "The hull is built from a list of measured and predicted phases of these elements, in the same method. Most of those were relaxed by a learned potential and then loosely by DFT, which in a few left the potential's cell as it was.", "A label such as At1 counts that element's sites, in the structure's order.", "Our list of phases has no other structure of this formula, so none was compared.", "Nearly all the compounds of At from which the hull is built are copies of like elements' compounds, so a missing competing phase is likelier than usual.", "Spin–orbit coupling, left out unless a result names it, is strong in At. In our r²SCAN tests it raised four astatides' formation energies by 0.2 eV per At atom, lowered KAtF₄'s by as much, and narrowed the astatides' gaps by up to 0.9 eV.", "Astatine has no stable isotope, so this crystal is radioactive.", "Its two gaps alone don't show whether spin–orbit coupling has inverted the bands.", "Without spin–orbit coupling, a narrow gap in r²SCAN+rVV10 of a compound of Sb, Te, Hg or Tl can be too wide as well as too narrow.", "With spin–orbit coupling a gap in r²SCAN+rVV10 is usually too narrow, unless the bands are inverted, so it needn't be nearer the real one than the gap without."], "structure": {"cell": {"a": 15.933, "b": 4.352, "c": 7.572, "beta": 117.76}, "sites": [["Li", "2a", 0, 0, 0], ["Sb", "2d", 0, 0.5, 0.5], ["At", "4i", 0.1337, 0, 0.464], ["At", "4i", 0.3763, 0, 0.0416]], "relaxed_in": "r²SCAN+rVV10", "before_relaxation": {"source": "a guess, made by putting other elements into another crystal's structure, with its cell estimated from like compounds, by learned potentials and a fit to DFT's volumes", "space_group": "C2/m", "cell": {"a": 16.717, "b": 4.335, "c": 7.64, "beta": 116.77}, "sites": [["Li", "2a", 0, 0, 0], ["Sb", "2d", 0, 0.5, 0.5], ["At", "4i", 0.131, 0, 0.4652], ["At", "4i", 0.3794, 0, 0.0422]]}}, "values": {"formation_energy_eV_per_atom": -0.525, "energy_above_hull_meV_per_atom": 7, "band_gap_eV": 1.08, "gap_is_direct": false, "least_direct_gap_eV": 1.22, "density_g_per_cm3": 6.92, "volume_Å3_per_atom": 38.71, "magnetic_order": "none", "formation_energy_with_spin_orbit_eV_per_atom": -0.438, "band_gap_with_spin_orbit_eV": 0.37, "least_direct_gap_with_spin_orbit_eV": 0.45, "dimensions_of_bonding": 2, "is_polar": false, "nearest_neighbours_Å": {"Li–At": 3.05, "Sb–At": 3.09}, "neighbours": {"Li": "6 At (4 at 3.05 and 2 at 3.15 Å) [LiAt₆ octahedron]", "Sb": "6 At (2 at 3.09 and 4 at 3.14 Å) [SbAt₆ octahedron]", "At1": "2 Sb at 3.14 Å and 1 Li at 3.15 Å", "At2": "2 Li at 3.05 Å and 1 Sb at 3.09 Å"}, "lowest_mixture_of_other_formulas": [{"formula": "SbAt3", "space_group": "R-3", "share_of_atoms": 0.667, "formation_energy_eV_per_atom": -0.224, "structure_is_by_analogy": true}, {"formula": "LiAt", "space_group": "P6_3/mmc", "share_of_atoms": 0.333, "formation_energy_eV_per_atom": -1.147, "structure_is_by_analogy": true}], "energy_above_that_mixture_meV_per_atom": 7}, "notes_on_the_results": {"notes": ["The strongest bonds, judged by their lengths, form layers, and the shortest contact between those is At–At at 4.11 Å.", "The formation energy is relative to bcc Li, rhombohedral Sb and solid At₂ (a calculated form, as the solid has never been made).", "The relaxed crystal is itself among the listed phases, one built by analogy with a form of LiSbI₄.", "No moments survive from a start with parallel spins.", "The band gap is indirect, from a point near k = (1, 0.08, −0.5) to the zone-boundary point k = (1, 0, 0). The least direct gap lies at the zone-boundary point k = (1, 0, 0). Here k is in the reciprocal axes of the conventional cell."]}, "run_times": {"relaxation_and_ground_state": ["The learned potential PET-MAD, first guess at the structure, which DFT may not use (6 atoms): 10 s on 4 vCPUs (Intel Xeon).", "Our DFT code, r²SCAN+rVV10 single point, 2 runs (6 atoms): 13 s (24 k-points) and 34 s (48 k-points, spin-polarised) on 4 vCPUs.", "Our DFT code, r²SCAN+rVV10 relaxation (6 atoms, 48 k-points, 30 steps): 4.5 min on 4 vCPUs (AMD EPYC).", "Our DFT code, r²SCAN+rVV10 relaxation (6 atoms, 200 k-points, 12 steps): 1.7 min on 16 vCPUs (AMD EPYC).", "Our DFT code, r²SCAN+rVV10 single point with band energies, 3 runs (6 atoms, 48 k-points): from 13 s (bands at 15 k-points) to 36 s (bands at 92 k-points) on 4 vCPUs, summing to 64 s.", "Our DFT code, r²SCAN+rVV10+SOC single point with band energies, 2 runs (6 atoms, 24 k-points): 24 s (bands at 11 k-points) and 2.5 min (with a search for the band edges over many further k-points) on 16 vCPUs (AMD EPYC).", "Together these used 99 vCPU-minutes."]}}